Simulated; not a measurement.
{"material": "amorphous Ge₂₅Si₈Te₄₀.₉Se₂₆.₁", "family": "chalcogenide glasses", "design": {"Ge": 25, "As": 0, "Sb": 0, "Si": 8, "Ga": 0, "chalcogens": {"Te": 61, "Se": 39}}, "nominal_atomic_percent": {"Ge": 25, "Si": 8, "Te": 40.87, "Se": 26.13}, "method": "One small cell of this glass, which a learned potential quenched from the melt. r²SCAN-D3 in the DFT code relaxed the atoms without spin, in a cell whose volume the potential had set, and HSE06 was run on the result. A gap lies between a cell's highest filled and lowest empty levels at Γ. The gap without tail states leaves about four orbitals per hundred atoms out of each band. The formation energy is from the elements' crystals, with no correction. The quench is many orders of magnitude faster than any real melt's, and the glass has no hydrogen or pores, so a deposited film may be denser or lighter. This composition may crystallise or unmix when it is really melted. In tests r²SCAN-D3 lowered the potential's resting cells by 20 to 75 meV/atom, so the potential's structures are approximate.", "check_against_measurements": "None of these values has been checked against measurements.", "atoms_in_the_cell": {"Ge": 20, "Se": 21, "Si": 7, "Te": 33}, "shows_crystalline_order": false, "formation_energy_ev_per_atom": -0.054, "r2scan_gap_ev": 0.229, "r2scan_gap_without_tail_states_ev": 0.926, "hse06_gap_ev": 0.442, "hse06_gap_without_tail_states_ev": 1.258, "relaxation": {"converged": true, "steps": 19, "energy_change_ev": -2.632, "largest_force_left_ev_per_angstrom": 0.054}, "structure_from_the_learned_potential": {"cubic_cell_side_angstrom": 13.928, "positions_angstrom": {"Ge": [[12.846, 0.698, 5.952], [11.781, 11.379, 11.522], [2.102, 8.551, 1.328], [8.115, 11.761, 13.165], [8.564, 6.968, 7.612], [4.421, 10.562, 12.999], [13.523, 6.837, 1.993], [9.956, 8.125, 11.317], [7.767, 4.888, 12.132], [4.266, 13.423, 4.985], [11.189, 12.782, 1.274], [1.793, 2.537, 13.564], [6.218, 8.629, 13.066], [8.218, 3.542, 6.923], [10.269, 7.012, 13.608], [12.182, 0.775, 11.641], [2.529, 7.527, 10.497], [0.656, 0.392, 4.066], [6.437, 6.489, 6.299], [9.5, 1.872, 0.899]], "Se": [[5.113, 13.72, 2.648], [5.482, 11.262, 5.501], [9.808, 10.159, 4.123], [11.276, 4.814, 13.288], [1.057, 7.449, 8.626], [8.039, 12.53, 7.861], [2.887, 11.05, 8.981], [12.842, 12.086, 2.924], [11.719, 2.807, 5.992], [0.985, 8.129, 3.401], [5.187, 10.603, 9.183], [12.578, 2.9, 10.56], [10.804, 13.368, 5.786], [8.061, 2.159, 8.988], [11.071, 7.029, 2.233], [9.603, 3.585, 2.588], [7.948, 6.301, 0.13], [1.7, 0.464, 1.149], [8.866, 9.361, 7.657], [4.926, 0.241, 7.906], [13.781, 0.259, 8.158]], "Si": [[3.499, 1.317, 2.27], [0.087, 2.412, 8.845], [10.434, 9.021, 6.028], [7.171, 0.677, 7.545], [11.556, 11.528, 4.732], [11.304, 4.75, 1.636], [5.834, 12.073, 7.57]], "Te": [[9.297, 5.849, 10.057], [13.673, 4.263, 2.386], [2.937, 10.978, 1.212], [2.255, 10.076, 11.308], [7.911, 9.789, 11.143], [7.606, 1.537, 5.241], [2.601, 6.011, 7.151], [11.036, 10.51, 13.876], [4.231, 3.095, 0.693], [5.315, 8.33, 3.165], [5.586, 4.179, 6.992], [12.724, 10.029, 6.367], [8.191, 2.332, 12.62], [7.241, 10.047, 1.158], [12.046, 9.174, 10.164], [8.806, 13.531, 2.053], [10.571, 6.528, 5.977], [1.907, 12.206, 4.99], [4.181, 6.973, 0.977], [13.705, 4.06, 6.942], [0.044, 12.804, 11.67], [2.698, 2.234, 4.491], [0.127, 7.894, 13.489], [4.349, 8.092, 6.491], [1.628, 5.843, 12.279], [10.163, 13.305, 10.754], [5.144, 7.186, 10.147], [7.154, 6.385, 3.786], [12.073, 1.272, 0.341], [2.831, 1.191, 11.421], [2.442, 3.088, 9.501], [5.625, 12.812, 12.52], [5.238, 4.786, 11.471]]}}, "structure_relaxed_by_dft": {"cubic_cell_side_angstrom": 13.928, "positions_angstrom": {"Ge": [[12.9, 0.926, 5.806], [11.757, 11.147, 11.629], [2.055, 8.953, 1.231], [8.21, 12.027, 13.13], [8.136, 7.053, 7.673], [4.825, 10.866, 13.286], [13.728, 6.982, 2.133], [9.719, 8.019, 11.526], [7.78, 4.681, 11.776], [4.089, 13.588, 5.164], [11.211, 12.723, 1.477], [2.98, 2.841, 13.164], [5.96, 8.47, 12.932], [8.227, 3.445, 6.357], [9.773, 7.196, 0.008], [12.349, 0.452, 11.817], [2.526, 6.837, 10.716], [0.606, 0.538, 3.861], [6.047, 6.576, 6.247], [9.746, 1.974, 0.701]], "Se": [[4.863, 13.632, 2.719], [5.413, 11.363, 5.694], [9.619, 10.373, 4.312], [11.339, 5.308, 13.366], [1.087, 6.916, 8.764], [8.126, 12.443, 8.104], [2.833, 10.479, 9.063], [12.902, 11.892, 3.014], [11.61, 2.974, 5.873], [1.022, 8.554, 3.379], [5.229, 10.339, 9.331], [12.859, 2.632, 11.064], [10.83, 13.598, 5.556], [8.382, 2.299, 8.646], [11.457, 6.911, 2.842], [9.9, 3.582, 2.469], [7.576, 6.037, 13.683], [1.997, 1.147, 0.662], [8.692, 9.366, 7.799], [5.092, 0.112, 8.366], [13.301, 0.353, 8.17]], "Si": [[3.649, 1.551, 2.237], [13.802, 2.379, 8.971], [10.231, 9.092, 6.119], [7.254, 0.606, 7.696], [11.518, 11.587, 4.82], [11.582, 4.93, 1.656], [5.894, 11.96, 7.796]], "Te": [[9.322, 5.878, 9.923], [0.104, 4.37, 2.124], [3.069, 11.334, 1.306], [2.22, 9.459, 11.309], [7.801, 9.792, 11.231], [7.265, 1.17, 5.253], [2.27, 6.009, 6.708], [11.046, 10.484, 0.117], [5.034, 3.155, 0.831], [5.232, 8.766, 2.981], [5.559, 4.078, 6.227], [12.551, 10.031, 6.504], [8.692, 2.249, 12.224], [7.195, 9.799, 1.116], [11.852, 8.935, 10.305], [8.755, 13.74, 1.818], [10.013, 6.53, 5.889], [1.669, 12.291, 4.982], [3.906, 7.022, 1.185], [13.097, 4.287, 7.444], [0.113, 12.422, 11.623], [2.602, 2.399, 4.387], [0.066, 8.073, 13.668], [3.944, 8.157, 6.188], [1.77, 5.283, 12.844], [10.138, 13.179, 10.976], [5.036, 6.714, 9.943], [7.446, 7.343, 4.09], [12.295, 1.114, 0.503], [2.929, 1.206, 11.117], [2.354, 2.91, 9.063], [5.779, 13.179, 12.678], [5.476, 4.123, 10.695]]}}, "run_times": ["a learned potential's quench at 0.5 K/ps in LAMMPS, 4 melts to a run, 4 runs (399 to 401 atoms): 7,907 to 8,002 s each on 4 vCPUs (AMD EPYC).", "a learned potential's quench of 6 small cells in LAMMPS (80 atoms): 284 s on 4 vCPUs (AMD EPYC).", "r²SCAN-D3 relaxation, 6 runs (79 to 81 atoms): 139 to 500 s each on 16 vCPUs (AMD EPYC).", "r²SCAN-D3 single point, 6 runs (79 to 81 atoms): 10 to 16 s each on 16 vCPUs (AMD EPYC, Intel Xeon).", "HSE06 single point, 6 runs (79 to 81 atoms): 30 to 72 s each on 16 vCPUs (AMD EPYC, Intel Xeon)."]}